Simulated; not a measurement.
{"property": "local vibrational modes of a defect", "host": "4H-SiC", "formula": "SiC", "defect": "B on a site of Si paired with an interstitial C", "symbol": "B_Si–C_i", "charge": "+1", "space_group_of_the_host": "P6_3mc", "series": ["Local modes of an interstitial C paired with another defect, in 4H-SiC", "Local modes of B_Si–C_i in 4H-SiC, by charge", "Local modes of B_Si–C_i(+1) across hosts"], "method": "Every value is calculated by DFT, and not measured, in the plane-wave PAW program VASP 6.6.1, and is in the meta-GGA r²SCAN unless it's under another method's name. The cell has 96 sites, on the lattice of r²SCAN in our DFT code, with one mean-value k-point, a cutoff of 500 eV and the PAW files B_GW, C_GW_new and Si. Its charge has a uniform background, and its forces no correction for that. Each run began with a rough one in PBEsol, from neutral atoms, whose mismatch in charge can set off a BRMIX warning there. The form and spin that it starts from were the lowest at this charge in HSE06, in a search of many sites, shapes and spins in our DFT code, on an earlier build, in which this charge is stable for some Fermi levels. That leaves out states whose carrier spreads into the host's bands. Such a search misses a lower form in about 4% of cases. r²SCAN relaxed that start, and moved each light atom (C#2 and B#1) by ±0.02 Å along three axes. The other force constants began as the perfect supercell's in r²SCAN, with guessed springs for new bonds. Those that a local mode needs were then calculated, by further moves along it, until at least 95% of it lay along calculated moves. That analysis is by our own code. To compare methods, the screened hybrid HSE06 and the GGAs PBEsol and RPBE were each set to relax the defect in that cell, and to move it there along the highest of those modes, up to three (only the highest of a degenerate set), allowing for a small change in their shape. All keep that one lattice. Each method's own would change its values. There is no dispersion term, spin–orbit coupling, temperature or zero-point expansion of the lattice.", "lab_check": "For modes of heavier atoms, r²SCAN passed a check against 45 measured lines in semiconductors, with none in an oxide. It found no mode for one. Its harmonic values of the rest were 2.0% off on average and 9% at worst, and its changes between defects in one host were 8% off, with the right sign in 269 of the 270 that were over 3%. HSE06 was about 2% off, and PBEsol and RPBE 3 to 4% too low. Over both H and heavier atoms, 45 isotope shifts were 4.6% off. Most of the measured lines were read in abstracts, reviews and tables, and no mode in a gap of the host's bands was among them.", "known_error": "In 95 defects in oxides, nitrides and other crystals with wide gaps, a cell of about twice this size changed local modes by 0.5% on average and 2.6% at most, but for one that relaxed otherwise. A 2×2×2 k-mesh changed those of about 120 defects by 0.2% on average and 3% at most. Harder PAW files at 950 eV changed 115 defects' modes by 0.5% on average and 7% at most. Moving every atom changed three defects' by at most 0.2%. A mode near a band's edge can count as local in one cell and not in another, and one can be missed if it's weakly localised, above all in a gap, or if it lies mostly on a displaced neighbour. Under 1,000 cm⁻¹ HSE06's values, which come from its forces, are now and then rough. ", "definitions": "A local mode here lies outside the perfect crystal's phonon bands (over 1% above their top, or in a gap and 2.5% clear of them), and has at least 30% of its kinetic energy on the light atoms and their neighbours. The defect's other atoms may have modes of their own, which are given apart, and only where they were calculated and lie over 2% above the bands. The point group is that of the atoms within about 3 Å of the defect, to 0.05 Å. Modes that it makes degenerate are given as one, at their mean, since the cell's shape and its k-points can split them, and can lower the point group too. Wavenumbers are harmonic unless they're called anharmonic, and are for each element's commonest isotope. Whether a mode shows in infrared absorption or Raman scattering isn't calculated. A light atom's force constants and own wavenumbers are with every other atom held, along its three principal axes, and aren't lines of a spectrum. Its quartiles are those of the wavenumbers among which its kinetic energy along that axis is shared once all atoms move. Inside the host's bands these are rough, since they rest mostly on the perfect crystal's force constants, and are no sharp lines. A small v is a vacancy.", "structure_in_r²SCAN": {"shape": "One B lies 0.74 Å from a 4-fold site of Si, with 3 C at 1.45 to 1.58 Å. One C lies 0.72 Å from a 4-fold site of Si, with 1 B at 1.45 Å and 2 C at 1.47 to 1.48 Å. Those two atoms are 1.45 Å apart.", "point_group": "Cs", "atoms_Å": {"B#1": "0.000 0.000 0.000", "C#2": "1.040 -0.597 0.825", "C#3": "2.087 -1.202 -0.009", "C#4": "0.704 -0.400 2.251", "C#5": "0.409 1.495 -0.276", "C#6": "-1.089 -1.103 -0.279"}, "largest_force_left_eV/Å": 0.01}, "electrons_in_r²SCAN": {"net_spin_μB": 0, "least_gap_within_one_spin_at_the_k_point_eV": 1.99, "energies_of_other_net_spins_above_it_unrelaxed_eV": {"2 μB": 1.61}}, "top_of_the_host's_phonon_bands_in_r²SCAN": "956 cm⁻¹, from the force constants of a perfect cell of 160 sites. Those lack the long-range field of the longest longitudinal optical waves, which may lie higher, or in a gap. Without that field a gap among the optical bands can also close, and a mode in it then isn't listed.", "local_modes": [{"r²SCAN_wavenumber_cm⁻¹": 1388, "degeneracy": 1, "lies": "45% above the host's phonon bands", "motion": "It's shared by B#1 and C#2.", "shares_of_its_kinetic_energy": {"C#2": 0.5, "B#1": 0.47}, "moves_for_a_longest_of_1": {"B#1": "-0.72 0.41 -0.56", "C#2": "0.72 -0.41 0.53", "C#3": "-0.12 0.07 0.00", "C#4": "-0.05 0.03 -0.08", "C#5": "0.04 -0.06 0.03", "C#6": "0.07 0.00 0.04"}, "changes_of_bonds_with_those_moves": {"B#1–C#2": 1.99, "C#2–C#3": -0.49, "C#2–C#4": -0.36, "B#1–C#5": -0.36, "B#1–C#6": -0.36}, "direction_of_C#2's_move": "57° from the c axis", "isotopes_in_r²SCAN": [{"change": "¹³C in place of ¹²C at C#2", "wavenumber_cm⁻¹": 1361, "shift_cm⁻¹": -26.9}, {"change": "¹⁰B in place of ¹¹B at B#1", "wavenumber_cm⁻¹": 1421, "shift_cm⁻¹": 32.9}], "by_method_cm⁻¹": {"r²SCAN": 1388, "HSE06": 1397, "PBEsol": 1354, "RPBE": 1361}, "methods'_range_as_%_of_their_mean": 3.1}, {"r²SCAN_wavenumber_cm⁻¹": 1117, "degeneracy": 1, "lies": "17% above the host's phonon bands", "shares_of_its_kinetic_energy": {"C#2": 0.54, "C#3": 0.24, "C#4": 0.17}, "moves_for_a_longest_of_1": {"B#1": "-0.06 0.06 -0.01", "C#2": "-0.49 0.28 0.82", "C#3": "0.48 -0.28 -0.39", "C#4": "0.14 -0.09 -0.55"}, "changes_of_bonds_with_those_moves": {"C#2–C#3": 1.61, "C#2–C#4": -1.52}, "direction_of_C#2's_move": "34° from the c axis", "isotopes_in_r²SCAN": [{"change": "¹³C in place of ¹²C at C#2", "wavenumber_cm⁻¹": 1094, "shift_cm⁻¹": -23.1}], "by_method_cm⁻¹": {"r²SCAN": 1117, "HSE06": 1151, "PBEsol": 1149, "RPBE": 1129}, "methods'_range_as_%_of_their_mean": 3.0}, {"r²SCAN_wavenumber_cm⁻¹": 1064, "degeneracy": 1, "lies": "11% above the host's phonon bands", "shares_of_its_kinetic_energy": {"B#1": 0.5, "C#5": 0.23, "C#6": 0.22}, "moves_for_a_longest_of_1": {"B#1": "-0.50 -0.87 0.00", "C#3": "-0.02 -0.05 -0.01", "C#5": "0.17 0.62 -0.09", "C#6": "0.44 0.46 0.09"}, "changes_of_bonds_with_those_moves": {"B#1–C#5": 1.6, "B#1–C#6": -1.59}, "direction_of_B#1's_move": "90° from the c axis", "isotopes_in_r²SCAN": [{"change": "¹⁰B in place of ¹¹B at B#1", "wavenumber_cm⁻¹": 1091, "shift_cm⁻¹": 26.5}], "by_method_cm⁻¹": {"r²SCAN": 1064, "HSE06": 1088, "PBEsol": 1083, "RPBE": 1078}, "methods'_range_as_%_of_their_mean": 2.3}, {"r²SCAN_wavenumber_cm⁻¹": 706, "degeneracy": 1, "lies": "in the gap between the host's phonon bands, from 627 to 740 cm⁻¹", "motion": "It's mostly a motion of other atoms, with under a tenth of its kinetic energy on C#2 and B#1.", "shares_of_its_kinetic_energy": {"C#3": 0.3, "C#4": 0.26, "C#6": 0.03, "C#5": 0.02}, "moves_for_a_longest_of_1": {"B#1": "0.21 -0.12 0.12", "C#2": "0.08 -0.05 0.06", "C#3": "-0.26 0.15 -0.95", "C#4": "-0.82 0.44 0.08", "C#5": "0.12 -0.19 0.13", "C#6": "0.26 -0.06 0.17"}, "changes_of_bonds_with_those_moves": {"B#1–C#2": -0.15, "C#2–C#3": 0.25, "C#2–C#4": 0.29}}, {"r²SCAN_wavenumber_cm⁻¹": 679, "degeneracy": 1, "lies": "in the gap between the host's phonon bands, from 627 to 740 cm⁻¹", "motion": "It's mostly a motion of other atoms, with under a tenth of its kinetic energy on C#2 and B#1.", "shares_of_its_kinetic_energy": {"C#4": 0.38, "C#3": 0.3}, "moves_for_a_longest_of_1": {"B#1": "-0.06 0.03 0.17", "C#2": "0.12 -0.08 -0.17", "C#3": "0.59 -0.32 0.57", "C#4": "-0.78 0.45 -0.44", "C#5": "0.01 0.03 0.11", "C#6": "-0.06 0.01 0.08"}}], "light_atoms_in_r²SCAN": [{"atom": "C#2", "neighbours_Å": {"B#1": 1.455, "C#3": 1.469, "C#4": 1.478}, "principal_axes": [{"axis": "-0.74 0.42 -0.53", "force_constant_eV/Å²": 51.1, "own_wavenumber_cm⁻¹": 1076, "quartiles_cm⁻¹": [540, 1390, 1390]}, {"axis": "-0.46 0.26 0.85", "force_constant_eV/Å²": 33.9, "own_wavenumber_cm⁻¹": 876, "quartiles_cm⁻¹": [420, 1120, 1120]}, {"axis": "0.50 0.87 0.00", "force_constant_eV/Å²": 19.3, "own_wavenumber_cm⁻¹": 662, "quartiles_cm⁻¹": [590, 620, 820]}]}, {"atom": "B#1", "neighbours_Å": {"C#2": 1.455, "C#5": 1.574, "C#6": 1.575}, "principal_axes": [{"axis": "-0.72 0.41 -0.55", "force_constant_eV/Å²": 46.2, "own_wavenumber_cm⁻¹": 1069, "quartiles_cm⁻¹": [550, 960, 1390]}, {"axis": "-0.50 -0.87 0.00", "force_constant_eV/Å²": 27.4, "own_wavenumber_cm⁻¹": 823, "quartiles_cm⁻¹": [410, 940, 1060]}, {"axis": "0.48 -0.28 -0.83", "force_constant_eV/Å²": 12.9, "own_wavenumber_cm⁻¹": 564, "quartiles_cm⁻¹": [520, 530, 590]}]}], "bonds_by_method_Å": {"B#1–C#2": {"r²SCAN": 1.455, "HSE06": 1.459, "PBEsol": 1.464, "RPBE": 1.463}}, "host_crystal": {"primitive_cell_Å": ["3.0779 0.0000 0.0000", "-1.5390 2.6655 0.0000", "0.0000 0.0000 10.0772"], "supercell_matrices": {"96 sites": [[4, 2, 0], [-2, 2, 0], [1, 2, 1]]}}, "run_times": ["r²SCAN relaxation, force constants and local modes, in VASP, in the small cell (97 atoms): 3,504 s on 16 vCPUs (Intel Xeon).", "HSE06 relaxation and displacements, in VASP, in the small cell (97 atoms): 1,673 s on 32 vCPUs (AMD EPYC).", "PBEsol relaxation and displacements, in VASP, in the small cell (97 atoms): 326 s on 16 vCPUs (Intel Xeon).", "RPBE relaxation and displacements, in VASP, in the small cell (97 atoms): 413 s on 16 vCPUs (AMD EPYC).", "r²SCAN single point at another spin, in VASP, in the small cell (97 atoms): 136 s on 16 vCPUs (AMD EPYC)."]}